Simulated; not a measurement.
{"formula": "Rb3Ag2O4", "space_group": "Cmcm", "property": "magnetic ground state among collinear orders", "method": {"name": "r²SCAN", "program": "dft", "known_error": "On insulators without a U in our tests, it told rightly whether a magnet has a net moment or is an antiferromagnet in 124 of 135, missed measured ordered moments by 0.4 μB on average, and gave an order to 9 of 22 that really have none. Its competing phases and elements may have used any of our builds. Put on one zero, their energies agreed within 0.13 meV per atom in nine of ten, but about one magnetic run in fifty ended in another state."}, "notes": ["The moments are spins alone, and a site's is that within a sphere whose radius is about 0.4 of its atom's shortest bond.", "A label such as Ag2 counts that element's sites, in the structure's order."], "caution": "Some of these results are doubtful; see the notes after them.", "values": {"magnetic_order": "antiferromagnetic", "kind_of_order_is_decided_in_this_method": true, "net_moment_μB_per_formula_unit": 0.0, "site_moments_μB": {"Ag2": [0.37, -0.37], "O": [0.17, -0.17]}, "list_of_orders": [{"order": "the ground state's order (spins opposed in half of the Ag2–Ag2 pairs at 5.79 Å and all at 6.12 Å)", "energy_meV_per_magnetic_atom": -16.5}, {"order": "spins opposed in all of the Ag2–Ag2 pairs at 5.79 Å and all at 6.12 Å", "energy_meV_per_magnetic_atom": -15.6}, {"order": "spins opposed in none of the Ag2–Ag2 pairs at 5.79 Å and all at 6.12 Å", "energy_meV_per_magnetic_atom": -15.5}, {"order": "spins opposed in half of the Ag2–Ag2 pairs at 5.79 Å and half at 6.12 Å", "energy_meV_per_magnetic_atom": -8.9}, {"order": "parallel spins", "energy_meV_per_magnetic_atom": 0}]}, "structure": {"cell": {"a": 6.427, "b": 9.646, "c": 11.942}, "sites": [["Rb", "4c", 0, 0.3072, 0.25], ["Rb", "8f", 0, 0.3474, 0.5681], ["Ag", "4a", 0, 0, 0], ["Ag", "4c", 0, 0.9328, 0.25], ["O", "16h", 0.212, 0.0709, 0.6094]], "relaxed_in": "r²SCAN", "starting_structure": "a guess, made by putting other elements into another crystal's structure, and relaxing or resizing it with learned potentials"}, "ground_state": {"method": "r²SCAN", "program": "dft", "energy_above_hull_meV_per_atom": 0}, "notes_on_the_results": {"notes": ["By their coarse meshes of k-points, the list's energies can be several meV off.", "The crystal's relaxation began in space group Amm2 with 18 atoms in the primitive cell, and ended within 0.03 Å of the higher symmetry of space group Cmcm.", "Spins are opposed in half of the Ag2–Ag2 pairs at 5.80 Å and in all at 6.11 Å. The spins form alternating (112) layers, 4.0 Å apart.", "This is the lowest state found from ten collinear starts. The list's distances and energies, per magnetic atom, are from rougher runs with fewer k-points, on the structure relaxed from parallel spins. With the two compared states relaxed and with the full k-points, this state lies 17.2 meV per magnetic atom below parallel spins. The list leaves out further states, from −7.9 up. The atoms that count as magnetic here are half of the Ag.", "Without a U, the gap in r²SCAN of a compound with moments on an open d shell can be several times too narrow."]}}